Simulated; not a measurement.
{"film": "amorphous In–Ge oxide (In:Ge = 5:1)", "defect": "an oxygen vacancy", "series": "Oxygen vacancies in amorphous In–Ge oxide (In:Ge = 5:1), from site to site", "method": "Plane-wave PAW DFT in our DFT code, at the one k-point (¼, ¼, ¼) and at the film's own fixed lattice. r²SCAN found the structures, with the middle of a smooth cutoff at 330 eV in the searches and then at 540 eV. HSE06, DD-PBE0 and HISS are single points at those structures, at 510 eV. DD-PBE0 has 1/ε∞ = 0.26 of exact exchange, by the film's calculated ε∞, and HISS is a double range-separated hybrid. An even number of electrons was relaxed without spin, and then tested for a lower magnetic state in r²SCAN, but in the hybrids only at saddles with a narrow gap. \"HSE06, relaxed\" is no single point, but has each structure converged again in HSE06. At each charge DFT relaxed starting structures about the site, and for a full shell that stayed there a learned potential proposed more. The lowest form at the site was taken, which needn't be the lowest in the cell. Where hops were searched, it then settled, step by step, into any lower minimum that it reaches with its electrons kept, either over less than 0.2 eV or, if that minimum is no hop away, by a way no higher than its lowest hop. Values are for the settled form unless they say otherwise. A vacancy lies at that O site of the perfect film which is left over when all O are matched to those by the least movement, so it can move while trapped electrons stay on some of the same metals. An ionised one often settles at another site, and its main level then includes that move. Annealing, which wasn't done, would let an ionised one find lower sites and the glass close up further about it, and so raise its levels. Where no other start held two electrons, some moved metals or an O by 1 to 3 Å to make room for them, and how fast such a form arises is unknown. A hop moves an O or H by over 1.5 Å to another site, or changes what an H is bonded to. It keeps any trapped electrons at every minimum and saddle on its way, and in r²SCAN has a barrier back of at least 0.15 eV. Its barrier is r²SCAN's highest saddle over the start, with no zero-point energy or correction for images. Where it has several, those within 0.1 eV of that one were tested too, and some lower ones, as where its prefactor is large. Its rate adds the waiting time over any of them that lengthens the wait by a quarter or more in some method. An untested one may still be the slowest. A rate is along that one way, and counts no time in any minimum but the start. A hop's end may fall further. A single hop may be undone, so these aren't the activation energies of diffusion. Climbing-image nudged elastic bands (NEBs) ran towards the likeliest neighbouring minima. A saddle was sought at each hump, and any that converged was relaxed down both sides, until saddles, or NEBs with no hump, joined the two ends, or a few rounds had run. The lowest hops found are given, with each sort of end in turn. Rates are from harmonic transition-state theory with quantum modes and no thermal expansion, times Skodje and Truhlar's tunnelling factor for a parabolic barrier. A prefactor is one saddle's rate divided by exp(−barrier/kT), so it includes the zero-point energy, which the barrier leaves out. Every method's rate has r²SCAN's prefactor, in which any other mode within 15 cm⁻¹ of zero counts as 15. The modes are the whole cell's, at the lower cutoff. Structures and charges are r²SCAN's. A metal counts as bonded to O and to H within 2.65 and 2.45 Å for In and 2.35 and 2.1 Å for Ge. A bond to O is broken or made if it passes that by 0.15 Å on both sides. Coordinates are in Å from the O, the vacant site, the H or the middle of two H.", "film's_making": "The film is modelled by 6 cubic and periodic cells of 155 atoms, with no surface and no hydrogen of their own. They're fully oxidised (In at +3, Ge at +4), so no cation dopes them, and they have no carriers. A learned potential cooled each from a melt, at 30 K/ps from 1,900 to 700 K, at no pressure. Its cations began mixed at random, and cells so small can't show whether they would separate. 1 more of this film's cells was dropped for beginning to crystallise. r²SCAN relaxed the cells to zero pressure, though a cube keeps a shear stress, mostly of 1 to 2 GPa, and aged them: it put a vacancy (neutral, and +2) or a proton at each O, or a hydride beside each metal atom, relaxed, undid that and relaxed again, and kept forms that were over 0.04 eV lower with no O–O or metal–metal bond. A wider search can still find lower ones. A sputtered or ALD film isn't made so, and its structure may differ.", "known_errors": "A random sample of defects was repeated, across some tens of amorphous oxides of In or Sn with various other cations. At the same structures, 55 r²SCAN barriers differed in VASP by 0.04 eV (root mean square; 5% of their mean). Against the RPA at the same structures, 227 barriers differed by 14% of their mean in r²SCAN, 8% in HSE06, 7% in DD-PBE0 and 18% in HISS (root mean squares). On average r²SCAN's were 7% lower, and HISS's 7% higher. The following tests are of the same methods in amorphous In–Ga–Zn oxides, and not in this film. At 34 sites r²SCAN's search was repeated with twice the effort and another seed. Of their 50 lowest barriers, 37 stayed within 0.05 eV. The rest moved by a median of 24%, and three several-fold, mostly as the defect began in another form. At the full cutoff and with opposite finite differences, 12 hops' r²SCAN prefactors moved by 0.08 of a decade (root mean square; 20%), but the harmonic approximation itself wasn't tested. Converged again in cells eight times as large, in r²SCAN at the lower cutoff, 61 barriers moved by 0.10 eV (root mean square; 12% of their mean), and most where the defect rearranges the film widely. Nine more had saddles whose filled level lay over r²SCAN's conduction edge or within 0.3 eV of it, and at least four of those ionised. Even with their electrons kept at the defect, the nine fell by 25% on average (17% in HSE06 at those structures), and two by over 75%. ", "lab_check": "Nothing that this method gives for defects in this film has been checked against measurements. Against six measured amorphous oxides with Sn or Mg, HSE06's gaps were on average 31% too narrow, and HISS's and DD-PBE0's 12 and 15% off (root mean squares). What follows is of the same method in oxides of In, Ga and Zn alone. We found no measured barrier or rate that is known to be this defect's, so these values are unchecked. Models of films' anneals and transistors' drift that were built on like calculations have missed their tests against measurements.", "cell": {"atoms": "In50 Ge10 O95", "side_Å": 12.7, "film's_density_g/cm³": 6.45}, "site": "cell 6, site 135 (InGe), an O that was chosen at random, apart from its cell's others, but its defect then led to a lower form of the cell, in which it needn't be a typical one", "charges": [{"charge": "+2", "start": {"vacant_O_site_in_the_perfect_film": {"its_metals_(and_how_many_O_each_has)": "Ge at 1.74 Å (4 O), In at 2.12 Å (6 O)", "Bader_charge_e": -1.27, "electron's_potential_energy_over_the_mean_at_O_eV": 0.57}}, "search": "11 relaxations at neighbouring places, 23 NEBs and 24 saddles", "hops": [{"hop": "the vacancy moves", "saddles_on_the_way": 3, "film's_change": {"furthest_move": "O by 2.76 Å", "move_over_0.5_Å": "13 O and 6 In", "bonds_broken": "11 In–O and 2 Ge–O", "bonds_made": "8 In–O and 1 Ge–O"}, "saddle": {"its_unstable_mode_moves_most": "O", "moving_O's_metals": "In at 2.05 Å (5 O), In at 2.13 Å (5 O), Ge at 2.30 Å (5 O)", "atoms_within_3.5_Å_of_the_moving_O_xyz": "O 0.00 0.00 0.00; In -1.22 1.46 0.77; In -0.10 -2.07 -0.50; Ge 0.77 -0.71 2.04; O 1.71 -1.71 0.93; O -0.93 0.08 2.42; O 2.24 -0.71 -2.09; O 0.30 2.95 1.18; O -1.15 -2.76 1.20; In 1.52 1.20 -2.57; O 2.23 2.18 -0.86; O 1.86 0.52 2.62; Ge -1.75 -1.60 2.43; In 3.29 -1.02 -0.30; In 2.43 2.12 1.28", "imaginary_wavenumber_cm⁻¹": 145}, "end": {"metals_about_the_emptied_site": "In2Ge"}, "end_over_the_start_eV": {"r²SCAN": -0.27, "HSE06": -0.33, "DD-PBE0": -0.31, "HISS": -0.23}, "barrier_eV": {"r²SCAN": 0.76, "HSE06": 0.7, "DD-PBE0": 0.72, "HISS": 0.9, "HSE06, relaxed": 0.64}, "barrier's_range_across_methods": {"eV": 0.26, "percent_of_their_mean": 35}, "zero-point_change_eV": -0.05, "rates": {"100 °C": {"prefactor_THz": 820.0, "log10_of_the_rate_per_second": {"r²SCAN": 4.6, "HSE06": 5.5, "DD-PBE0": 5.2, "HISS": 2.8, "HSE06, relaxed": 6.3}, "range_in_decades": 3.5}, "250 °C": {"prefactor_THz": 730.0, "log10_of_the_rate_per_second": {"r²SCAN": 7.5, "HSE06": 8.1, "DD-PBE0": 7.9, "HISS": 6.2, "HSE06, relaxed": 8.7}, "range_in_decades": 2.5}, "400 °C": {"prefactor_THz": 690.0, "log10_of_the_rate_per_second": {"r²SCAN": 9.1, "HSE06": 9.6, "DD-PBE0": 9.4, "HISS": 8.1, "HSE06, relaxed": 10.0}, "range_in_decades": 1.9}}, "notes": ["At the end, relaxing in HSE06 led to another structure, with a move of 0.8 Å, so that has no value."]}, {"hop": "the vacancy moves", "saddles_on_the_way": 3, "film's_change": {"furthest_move": "O by 2.68 Å", "move_over_0.5_Å": "9 O and 2 In", "bonds_broken": "7 In–O and 1 Ge–O", "bonds_made": "6 In–O"}, "saddle": {"its_unstable_mode_moves_most": "O", "moving_O's_metals": "In at 2.05 Å (5 O), In at 2.10 Å (5 O)", "atoms_within_3.5_Å_of_the_moving_O_xyz": "O 0.00 0.00 0.00; In 2.00 0.17 -0.43; In -1.74 -1.13 0.34; O -2.00 1.48 -1.37; In -1.00 0.16 -2.71; O -0.42 -2.86 0.38; O 1.47 -0.58 -2.61; O -2.44 -1.25 -1.71; O 2.77 -1.78 0.10; O -3.09 0.25 1.23", "imaginary_wavenumber_cm⁻¹": 130}, "end": {"metals_about_the_emptied_site": "In3"}, "end_over_the_start_eV": {"r²SCAN": 0.03, "HSE06": 0.24, "DD-PBE0": 0.27, "HISS": 0.58}, "barrier_eV": {"r²SCAN": 0.85, "HSE06": 1.02, "DD-PBE0": 1.06, "HISS": 1.37, "HSE06, relaxed": 1.03}, "barrier's_range_across_methods": {"eV": 0.52, "percent_of_their_mean": 49}, "zero-point_change_eV": -0.1, "rates": {"100 °C": {"prefactor_THz": 1100.0, "log10_of_the_rate_per_second": {"r²SCAN": 3.6, "HSE06": 1.2, "DD-PBE0": 0.7, "HISS": -3.5, "HSE06, relaxed": 1.1}, "range_in_decades": 7.1}, "250 °C": {"prefactor_THz": 760.0, "log10_of_the_rate_per_second": {"r²SCAN": 6.7, "HSE06": 5.0, "DD-PBE0": 4.7, "HISS": 1.7, "HSE06, relaxed": 4.9}, "range_in_decades": 5.0}, "400 °C": {"prefactor_THz": 640.0, "log10_of_the_rate_per_second": {"r²SCAN": 8.5, "HSE06": 7.2, "DD-PBE0": 6.9, "HISS": 4.5, "HSE06, relaxed": 7.1}, "range_in_decades": 3.9}}, "notes": ["At the end, relaxing in HSE06 led to another structure, with a move of 1.2 Å, so that has no value."]}, {"hop": "the vacancy moves", "saddles_on_the_way": 1, "film's_change": {"furthest_move": "O by 3.05 Å", "move_over_0.5_Å": "7 O", "bonds_broken": "6 In–O and 1 Ge–O", "bonds_made": "6 In–O"}, "saddle": {"its_unstable_mode_moves_most": "O", "moving_O's_metals": "In at 2.02 Å (4 O), In at 2.08 Å (6 O)", "imaginary_wavenumber_cm⁻¹": 66}, "end": {"metals_about_the_emptied_site": "In4"}, "end_over_the_start_eV": {"r²SCAN": 0.45, "HSE06": 0.44, "DD-PBE0": 0.43, "HISS": 0.41, "HSE06, relaxed": 0.46}, "barrier_eV": {"r²SCAN": 1.11, "HSE06": 1.09, "DD-PBE0": 1.08, "HISS": 1.04, "HSE06, relaxed": 1.11}, "barrier's_range_across_methods": {"eV": 0.07, "percent_of_their_mean": 7}, "zero-point_change_eV": 0.01, "rates": {"100 °C": {"prefactor_THz": 13.0, "log10_of_the_rate_per_second": {"r²SCAN": -1.9, "HSE06": -1.6, "DD-PBE0": -1.5, "HISS": -1.0, "HSE06, relaxed": -1.8}, "range_in_decades": 1.0}, "250 °C": {"prefactor_THz": 15.0, "log10_of_the_rate_per_second": {"r²SCAN": 2.4, "HSE06": 2.7, "DD-PBE0": 2.7, "HISS": 3.1, "HSE06, relaxed": 2.5}, "range_in_decades": 0.7}, "400 °C": {"prefactor_THz": 16.0, "log10_of_the_rate_per_second": {"r²SCAN": 4.9, "HSE06": 5.1, "DD-PBE0": 5.1, "HISS": 5.4, "HSE06, relaxed": 4.9}, "range_in_decades": 0.5}}}]}, {"charge": "0", "start": {"vacant_O_site_in_the_perfect_film": {"its_metals_(and_how_many_O_each_has)": "Ge at 1.74 Å (4 O), In at 2.12 Å (6 O)", "Bader_charge_e": -1.27, "electron's_potential_energy_over_the_mean_at_O_eV": 0.57}, "trapped_electrons": {"of_the_highest_filled_level": "Ge with 3 O has 19% (and gains 0.84 e), In with 5 O has 10% (and gains 0.34 e)", "closest_of_those_metals": "Ge–In at 2.66 Å, against 3.36 in the perfect film"}}, "search": "12 relaxations at neighbouring places, 15 NEBs and 19 saddles", "ionising": "It can give electrons to the conduction band. In r²SCAN the lowest such way found has its top 0.46 eV over the start. That is only an upper bound, and has no rate, since the band lies well over its true edge at this k-point. That way is lower than any hop that was found at this charge, so in r²SCAN it would probably ionise first.", "hops": [{"hop": "the vacancy moves", "saddles_on_the_way": 4, "film's_change": {"furthest_move": "O by 2.01 Å", "move_over_0.5_Å": "10 O, 2 Ge and 4 In", "bonds_broken": "9 In–O and 1 Ge–O", "bonds_made": "9 In–O"}, "saddle": {"its_unstable_mode_moves_most": "O", "moving_O's_metals": "Ge at 1.76 Å (3 O), In at 2.16 Å (6 O)", "atoms_within_3.5_Å_of_the_moving_O_xyz": "O 0.00 0.00 0.00; Ge -1.11 -0.46 1.28; In -0.35 1.15 -1.79; O 0.61 -0.70 -2.41; In 1.20 -2.22 -0.86; O 2.14 -1.50 0.88; O -0.03 -0.27 2.78; O -2.47 0.68 1.25; In 2.76 0.56 0.82; O 2.56 0.77 -1.24; O -2.33 1.58 -1.38; O 0.45 3.04 -1.24", "imaginary_wavenumber_cm⁻¹": 130}, "end": {"trapped_electrons": {"of_the_highest_filled_level": "In with 4 O has 17% (and gains 0.50 e), Ge with 3 O has 16% (and gains 0.72 e)", "closest_of_those_metals": "In–Ge at 2.62 Å, against 3.27 in the perfect film"}, "metals_about_the_emptied_site": "In3Ge"}, "end_over_the_start_eV": {"r²SCAN": 1.6, "HSE06": 1.7, "DD-PBE0": 1.71, "HISS": 1.75, "HSE06, relaxed": 1.72}, "barrier's_range_across_methods": {"eV": 0.31, "percent_of_their_mean": 14}, "zero-point_change_eV": -0.03, "rates": {"100 °C": {"prefactor_THz": 110.0, "log10_of_the_rate_per_second": {"r²SCAN": -13.1, "HSE06": -15.5, "DD-PBE0": -15.8, "HISS": -17.2, "HSE06, relaxed": -15.8}, "range_in_decades": 4.2}, "250 °C": {"prefactor_THz": 100.0, "log10_of_the_rate_per_second": {"r²SCAN": -5.3, "HSE06": -7.1, "DD-PBE0": -7.2, "HISS": -8.3, "HSE06, relaxed": -7.3}, "range_in_decades": 3.0}, "400 °C": {"prefactor_THz": 100.0, "log10_of_the_rate_per_second": {"r²SCAN": -1.0, "HSE06": -2.4, "DD-PBE0": -2.5, "HISS": -3.3, "HSE06, relaxed": -2.5}, "range_in_decades": 2.3}}}], "notes": ["The search went on past any minimum in which its electrons stayed on the same two metals, or in the same lone pair of a Sn, Sb or Ge, and counted that as its own site."]}], "note_on_the_runs": "A run of rough relaxations has up to four, with the time of all and the steps of the longest.", "run_times": ["rough r²SCAN relaxations of a search, in our DFT code, 17 runs (154 atoms): 222 to 2,094 s each on 4 vCPUs (AMD EPYC, AMD EPYC 9755, Intel Xeon).", "rough r²SCAN bands, with their saddles and descents, in our DFT code, 91 runs (154 atoms): 167 to 4,150 s each on 4 vCPUs (AMD EPYC, AMD EPYC 9755, Intel Xeon).", "r²SCAN saddle search and single point, in our DFT code, 5 runs (154 atoms): 239 to 700 s each on 8 vCPUs (AMD EPYC, Intel Xeon).", "single points in HSE06, DD-PBE0, HISS, with the search for lower states, in our DFT code, 8 runs (154 atoms): 37 to 102 s each on one H100.", "HSE06 saddle search and single point, in our DFT code, 4 runs (154 atoms): 27 to 51 s each on one H100.", "r²SCAN relaxation and single point, in our DFT code, 4 runs (154 atoms): 163 to 446 s each on 8 vCPUs (AMD EPYC, Intel Xeon).", "HSE06 relaxation and single point, in our DFT code, 4 runs (154 atoms): 21 to 33 s each on one H100.", "the whole cell's rough r²SCAN force constants, by finite differences, in our DFT code, 8 runs (154 atoms): 139 to 190 s each on one H100.", "single points in r²SCAN, HSE06, DD-PBE0, HISS, with the search for lower states, in our DFT code, 4 runs (154 atoms): 37 to 57 s each on one H100."]}